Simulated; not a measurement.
{"series": "Pairs of F on a site of C with a defect on a site of Si in 4H-SiC, at the charge +1", "what_changes": "the partner", "about": "These values are gathered from the members' own records, and the series may have further members that aren't given here. A pair of members is compared in the methods that have both. The methods disagree on it if two put it in opposite orders, each by more than any stated margin, and it's otherwise too close to tell if one is within that margin. Signs are counted likewise. A percentage is null where the mean size is within the margin. Agreement between methods doesn't show that they're right.", "quantities": [{"quantity": "the relaxation volume with the Fermi level tied to the conduction band's edge, in Å³", "methods_and_checks": ["Plane-wave PAW DFT, from supercells' stresses, with each method on its own lattice. Against measurements, and as a share of their mean size, HSE06 missed the volumes of 12 dopants in Si, Ge, GaAs and diamond by 20% on average, the pressure shifts of 16 levels in Si, Ge, GaAs and InP by 19%, and the traceless dipoles of 6 defects in Si and diamond by 26%, with every clear sign right. Most of those levels' shifts are largely the band's own. No other host was checked, and so no oxide or nitride."], "members": [{"member": "As on a site of Si", "HSE06": 9.1, "DD-r²SCAN": 9.3, "r²SCAN": 9.5}, {"member": "Be on a site of Si", "HSE06": 1.9, "DD-r²SCAN": 1.9, "r²SCAN": 2.0}, {"member": "C on a site of Si", "HSE06": -2.4, "DD-r²SCAN": -2.1, "r²SCAN": -2.2}, {"member": "Ge on a site of Si", "HSE06": 7.0, "DD-r²SCAN": 7.1, "r²SCAN": 7.4}, {"member": "Mg on a site of Si", "HSE06": 9.4, "DD-r²SCAN": 9.4, "r²SCAN": 9.6}, {"member": "P on a site of Si", "HSE06": 5.9, "DD-r²SCAN": 6.1, "r²SCAN": 6.3}, {"member": "Sc on a site of Si", "HSE06": 11.6, "DD-r²SCAN": 11.6, "r²SCAN": 11.7}, {"member": "Ti on a site of Si", "HSE06": 7.6, "DD-r²SCAN": 7.7, "r²SCAN": 7.9}, {"member": "a vacancy of Si", "HSE06": 3.5, "DD-r²SCAN": 3.4, "r²SCAN": 3.5}], "agreement": {"margin": 0.7, "all methods": {"on_each_member's_sign": {"agree": 9, "disagree": 0}, "on_each_pair's_order": {"agree": 34, "disagree": 0, "too_close_to_tell": 2}}, "DD-r²SCAN against HSE06": {"on_each_member's_sign": {"agree": 9, "disagree": 0}, "on_each_pair's_order": {"agree": 34, "disagree": 0, "too_close_to_tell": 2}, "mean_difference": 0.0889, "mean_absolute_difference_as_percent_of_the_mean_size": 1.7, "mean_absolute_difference_in_changes_between_members_as_percent_of_their_mean_size": 3.0}, "r²SCAN against HSE06": {"on_each_member's_sign": {"agree": 9, "disagree": 0}, "on_each_pair's_order": {"agree": 34, "disagree": 0, "too_close_to_tell": 2}, "mean_difference": 0.233, "mean_absolute_difference_as_percent_of_the_mean_size": 3.6, "mean_absolute_difference_in_changes_between_members_as_percent_of_their_mean_size": 3.5}}}]}